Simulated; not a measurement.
{"property": "segregation of a dopant, solute or vacancy to a planar fault", "host": "C", "host_structure": "diamond-cubic", "fault": "coherent twin boundary on (1 1 1)", "guest": "interstitial Na, at a charge of +1", "series": ["Interstitials at the coherent twin boundary on (1 1 1) in diamond-cubic C"], "definition": "A segregation energy is that of the cell with the guest at a site, less that with it at the reference, 8.0 Å from the fault's middle. A negative one means that the fault binds the guest. The cell has a uniform background of opposite charge, and no free carriers. The record is for this charge alone, which needn't be the stable one.", "method": "r²SCAN, with plane waves and PAW, in a fixed periodic cell of 432 sites, in which the faults lie 19 Å apart and the guest 8.7 Å from its images. The learned potential PET-MAD, which knows no charge, relaxed 25 starts, in the empty spheres and bonds near the fault and far from it. r²SCAN relaxed every atom from 14 starts, among them the potential's lowest forms, shaken and without symmetry. The plane waves faded out smoothly about a cutoff of 390 eV, with Gaussian smearing of 0.01 eV, and energies are taken to zero width. The k-mesh was 3×3×1, shifted off Γ. The DFT code's search for lower electronic states ran on each final structure, and included magnetic ones. HSE06 and PBEsol repeated the main sites as single points on r²SCAN's structures, at 390 and 390 eV. The structures were scaled by 0.998 for PBEsol, which brings the pure host to that functional's own volume. There is no spin–orbit coupling, and no vibration or temperature. Neighbours are listed out to 1.88 Å, or to 1.22 times the nearest one's distance if that is more.", "known_errors": "No segregation energy has been checked against a measurement. Wider or longer cells moved ten guests' energies by 0.003 eV (3%) on average, and at most by 0.019. A search with about three times the starts, and harder shakes, changed one of 32 cases drawn at random by over 0.01 eV: an interstitial H, by 0.08. None of those guests had a lone pair.", "segregation_energy_on_the_lowest_site_found_in_the_fault's_own_layers_eV": {"r2SCAN": -3.078, "HSE06": -3.059, "PBEsol": -2.993}, "agreement": "The methods agree on the sign. They span 0.085, or 3% of their mean size.", "sites": [{"height_ang": 0.0, "segregation_energy_eV": {"r2SCAN": -3.078, "HSE06": -3.059, "PBEsol": -2.993}, "r2SCAN": {"neighbours_ang": "6 C at 1.799, 6 C at 2.028", "bader_charge_e": 0.75, "gap_on_a_mesh_that_misses_the_band_edges_eV": 3.15}}, {"height_ang": 1.82, "segregation_energy_eV": {"r2SCAN": -0.03}, "r2SCAN": {"neighbours_ang": "4 C at 1.731, 3 C at 1.909, 3 C at 1.917", "bader_charge_e": 0.74, "gap_on_a_mesh_that_misses_the_band_edges_eV": 2.97}}, {"height_ang": -2.3, "segregation_energy_eV": {"r2SCAN": -0.03}, "r2SCAN": {"neighbours_ang": "4 C at 1.733, 3 C at 1.904, 3 C at 1.921", "bader_charge_e": 0.74, "gap_on_a_mesh_that_misses_the_band_edges_eV": 2.94}}, {"height_ang": 3.88, "segregation_energy_eV": {"r2SCAN": -0.001}, "r2SCAN": {"neighbours_ang": "4 C at 1.731, 3 C at 1.907, 3 C at 1.918", "bader_charge_e": 0.74, "gap_on_a_mesh_that_misses_the_band_edges_eV": 2.91}}, {"height_ang": -4.37, "segregation_energy_eV": {"r2SCAN": 0.003}, "r2SCAN": {"neighbours_ang": "4 C at 1.731, 3 C at 1.907, 3 C at 1.918", "bader_charge_e": 0.74, "gap_on_a_mesh_that_misses_the_band_edges_eV": 2.9}}, {"height_ang": -7.99, "role": "the reference", "stands_at_eV": 0.0, "r2SCAN": {"neighbours_ang": "4 C at 1.731, 3 C at 1.906, 3 C at 1.918", "bader_charge_e": 0.74, "gap_on_a_mesh_that_misses_the_band_edges_eV": 2.88}}], "clean_fault_r2SCAN": {"energy_mJ_per_m2": 122, "expansion_along_the_normal_ang": 0.028, "volume_for_each_site_ang3": 5.65}, "perfect_crystal_r2SCAN": {"space_group": "Fd-3m (227)", "unstrained_cell_to_which_the_indices_refer": {"a_ang": 3.56, "b_ang": 3.56, "c_ang": 3.56, "alpha": 90.0, "beta": 90.0, "gamma": 90.0}, "bulk_modulus_at_fixed_shape_and_sites_GPa": 452, "unstrained_gap_eV": 4.36}, "structures_r2SCAN": {"about": "The atoms are those nearest the guest, in Å from it, with z along the fault's normal.", "cell_ang": [[7.551, -4.36, 0.0], [0.0, 8.72, 0.0], [0.0, 0.0, 37.051]], "at_a_height_of_0.0_ang": ["Na 0.000 0.000 0.000", "C -1.373 -0.793 -0.849", "C -1.373 -0.793 0.849", "C 1.373 -0.793 -0.849", "C 1.373 -0.793 0.849", "C 0.000 1.585 -0.849", "C 0.000 1.585 0.849", "C 1.310 0.756 -1.351", "C 1.310 0.756 1.351", "C 0.000 -1.513 -1.351", "C 0.000 -1.513 1.351", "C -1.310 0.756 -1.351", "C -1.310 0.756 1.351"], "at_the_reference": ["Na 0.000 0.000 0.000", "C 0.000 0.000 -1.730", "C 1.405 0.811 0.606", "C -1.405 0.811 0.606", "C 0.000 -1.622 0.605", "C 1.350 0.779 -1.099", "C -1.350 0.779 -1.099", "C 0.000 -1.558 -1.098", "C -1.342 -0.775 1.130", "C 1.342 -0.775 1.130", "C 0.000 1.550 1.130"]}, "run_times": ["r²SCAN relaxation of the perfect crystal, in the DFT code (2 atoms): 6 s on 8 vCPUs (AMD EPYC).", "r²SCAN relaxation of a fault, with single points of it and of the perfect crystal, in the DFT code (36 atoms): 49 s on 16 vCPUs (AMD EPYC).", "a search of a guest's sites and forms on the learned potential PET-MAD (432 atoms): 532 s on 32 vCPUs (AMD EPYC).", "r²SCAN runs of the wide cell without a guest, in the DFT code, 2 runs (432 atoms): 31 to 302 s each on 16 vCPUs (AMD EPYC, Intel Xeon).", "r²SCAN relaxation and single point of a guest at one site, in the DFT code, 14 runs (433 atoms): 345 to 1,043 s each on 16 vCPUs (AMD EPYC, Intel Xeon).", "HSE06 single points on r²SCAN's structures, in the DFT code (433 atoms): 70 s on one H100.", "PBEsol search for the perfect crystal's volume, in the DFT code (2 atoms): 3 s on 8 vCPUs (AMD EPYC).", "PBEsol single points on r²SCAN's structures, in the DFT code, 2 runs (433 atoms): 259 to 320 s each on 16 vCPUs (AMD EPYC, Intel Xeon)."]}